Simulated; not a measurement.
{"material": "amorphous Si₅₂Mg₄₃Y₅ oxide", "family": "silicate, aluminate and oxynitride glasses", "design": {"Al": 0, "Mg": 43, "Sr": 0, "La": 0, "Y": 5, "Sc": 0, "Ta": 0, "Ti": 0, "nitrogen": 0}, "nominal_atomic_percent": {"Si": 20.43, "Mg": 16.9, "Y": 1.97, "O": 60.71}, "method": "One small cell of this glass, which a learned potential quenched from the melt. r²SCAN in the DFT code relaxed the atoms without spin, in a cell whose volume the potential had set, and HSE06 was run on the result. A gap lies between a cell's highest filled and lowest empty levels at Γ, so tail and defect states count. The formation energy is from the elements' crystals and O₂ and N₂ molecules, with no correction. The quench is many orders of magnitude faster than any real melt's, and the glass has no hydrogen or pores, so a deposited film may be denser or lighter. This composition may crystallise or unmix when it is really melted.", "check_against_measurements": "None of these values has been checked against measurements.", "atoms_in_the_cell": {"Mg": 13, "O": 48, "Si": 16, "Y": 2}, "shows_crystalline_order": false, "formation_energy_ev_per_atom": -2.986, "r2scan_gap_ev": 4.718, "hse06_gap_ev": 5.815, "relaxation": {"converged": true, "steps": 7, "energy_change_ev": -0.067, "largest_force_left_ev_per_angstrom": 0.052}, "structure_from_the_learned_potential": {"cubic_cell_side_angstrom": 10.065, "positions_angstrom": {"Mg": [[5.815, 3.956, 3.7], [1.992, 3.64, 3.361], [0.161, 3.493, 9.245], [3.549, 8.503, 8.973], [8.111, 7.893, 9.686], [7.218, 3.091, 1.038], [0.461, 5.763, 4.562], [8.563, 6.579, 6.351], [4.877, 8.749, 6.258], [0.945, 6.211, 8.932], [7.156, 2.951, 6.767], [1.978, 0.911, 8.914], [3.807, 1.663, 1.467]], "O": [[6.156, 0.25, 6.761], [1.127, 4.519, 7.797], [8.822, 9.509, 8.826], [6.693, 6.22, 9.338], [7.68, 1.13, 0.554], [3.757, 0.12, 7.819], [0.776, 4.89, 0.336], [4.845, 7.359, 7.746], [4.508, 4.805, 8.868], [5.612, 8.509, 4.444], [5.279, 3.106, 0.752], [2.404, 9.508, 0.154], [3.296, 3.462, 6.57], [7.801, 7.857, 3.252], [0.689, 9.598, 2.134], [0.908, 7.347, 0.897], [5.663, 2.967, 5.477], [8.257, 4.051, 9.692], [1.25, 5.418, 2.848], [1.18, 4.038, 5.14], [7.62, 4.878, 7.178], [7.925, 8.415, 5.844], [5.702, 0.044, 9.352], [5.373, 2.397, 8.215], [9.593, 1.773, 3.017], [3.434, 1.192, 5.36], [6.359, 5.717, 2.898], [2.093, 1.823, 2.518], [3.003, 8.222, 2.401], [7.654, 0.243, 3.962], [6.908, 8.606, 0.948], [8.298, 1.81, 8.045], [1.979, 7.591, 8.086], [8.576, 5.709, 4.51], [1.056, 0.353, 4.573], [3.86, 3.436, 3.866], [0.196, 1.604, 9.714], [0.407, 7.212, 5.924], [3.148, 2.407, 9.663], [2.63, 5.981, 6.076], [1.173, 0.544, 7.059], [5.248, 0.315, 1.819], [8.421, 2.14, 5.415], [4.396, 7.124, 0.186], [9.04, 6.487, 8.594], [8.897, 5.993, 1.855], [7.25, 2.817, 2.99], [2.714, 8.721, 5.809]], "Si": [[7.208, 8.81, 4.431], [7.901, 5.278, 8.712], [5.072, 6.342, 8.998], [4.084, 2.72, 5.339], [5.253, 0.759, 7.973], [4.513, 3.248, 9.377], [2.024, 4.459, 6.455], [0.456, 5.874, 1.541], [1.917, 7.409, 6.492], [2.153, 0.258, 5.796], [1.826, 8.662, 1.418], [8.179, 1.811, 3.854], [6.393, 0.039, 0.738], [8.807, 0.985, 9.356], [7.886, 6.232, 3.149], [0.881, 0.868, 3.016]], "Y": [[8.903, 0.258, 6.57], [5.098, 7.834, 2.253]]}}, "structure_relaxed_by_dft": {"cubic_cell_side_angstrom": 10.065, "positions_angstrom": {"Mg": [[5.809, 3.951, 3.676], [1.98, 3.651, 3.366], [0.207, 3.498, 9.257], [3.553, 8.505, 8.974], [8.126, 7.892, 9.666], [7.229, 3.071, 1.024], [0.462, 5.758, 4.575], [8.558, 6.566, 6.35], [4.871, 8.733, 6.26], [0.956, 6.219, 8.952], [7.134, 2.949, 6.768], [1.995, 0.9, 8.903], [3.792, 1.651, 1.473]], "O": [[6.082, 0.254, 6.726], [1.158, 4.538, 7.804], [8.848, 9.497, 8.801], [6.691, 6.202, 9.358], [7.684, 1.125, 0.517], [3.717, 0.144, 7.855], [0.778, 4.902, 0.355], [4.853, 7.354, 7.76], [4.49, 4.809, 8.895], [5.609, 8.52, 4.442], [5.285, 3.084, 0.753], [2.426, 9.52, 0.174], [3.305, 3.461, 6.553], [7.788, 7.864, 3.273], [0.675, 9.602, 2.124], [0.952, 7.347, 0.889], [5.668, 2.96, 5.451], [8.273, 4.033, 9.687], [1.264, 5.446, 2.864], [1.187, 4.038, 5.15], [7.612, 4.87, 7.192], [7.897, 8.394, 5.882], [5.698, 0.014, 9.323], [5.367, 2.395, 8.219], [9.579, 1.766, 3.021], [3.417, 1.199, 5.335], [6.38, 5.706, 2.882], [2.071, 1.825, 2.527], [2.988, 8.242, 2.438], [7.709, 0.232, 4.084], [6.926, 8.602, 0.928], [8.273, 1.776, 8.002], [1.982, 7.593, 8.092], [8.581, 5.705, 4.504], [1.039, 0.337, 4.568], [3.857, 3.437, 3.848], [0.186, 1.598, 9.677], [0.403, 7.214, 5.938], [3.133, 2.423, 9.674], [2.625, 5.992, 6.066], [1.172, 0.568, 7.041], [5.25, 0.283, 1.795], [8.439, 2.202, 5.414], [4.393, 7.134, 0.196], [9.043, 6.466, 8.603], [8.917, 6.022, 1.87], [7.23, 2.775, 2.986], [2.713, 8.723, 5.821]], "Si": [[7.204, 8.793, 4.467], [7.901, 5.266, 8.721], [5.071, 6.346, 9.016], [4.085, 2.722, 5.318], [5.223, 0.758, 7.966], [4.507, 3.244, 9.388], [2.04, 4.464, 6.455], [0.469, 5.895, 1.554], [1.911, 7.41, 6.499], [2.149, 0.258, 5.784], [1.831, 8.68, 1.426], [8.178, 1.813, 3.875], [6.405, 0.033, 0.701], [8.805, 0.971, 9.31], [7.891, 6.246, 3.152], [0.866, 0.866, 3.017]], "Y": [[8.934, 0.273, 6.499], [5.086, 7.892, 2.25]]}}, "run_times": ["a learned potential's quench at 7 K/ps in LAMMPS, 4 melts to a run, 4 runs (400 to 402 atoms): 3,370 to 5,062 s each on 4 vCPUs (AMD EPYC, Intel Xeon).", "a learned potential's quench of 6 small cells in LAMMPS (79 atoms): 277 s on 4 vCPUs (AMD EPYC).", "r²SCAN relaxation, 6 runs (79 to 81 atoms): 17 to 78 s each on 16 vCPUs (AMD EPYC).", "r²SCAN single point, 6 runs (79 to 81 atoms): 5 to 7 s each on 16 vCPUs (AMD EPYC).", "HSE06 single point, 6 runs (79 to 81 atoms): 14 to 26 s each on 16 vCPUs (AMD EPYC, Intel Xeon)."]}